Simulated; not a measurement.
{"material": "Pm-3m ScAl₃(111) on P6₃/mmc MoS₂(0001)", "family": "metals on semiconductors and insulators", "design": {"substrate": "MoS2", "film": "ScAl3", "fit": 1}, "method": "One abrupt interface between two stoichiometric slabs in vacuum, at 0 K, with the film strained to the substrate. Indices are on the axes of each space group's standard setting. Each crystal was relaxed beforehand in r²SCAN+rVV10 in VASP. The learned potential PET-MAD ranked its faces and endings, and with D3 chose the arrangement, and but for magnetic metals and some other magnets set the film's thinning and inner displacements and each slab's far face, which DFT holds as they are. r²SCAN+rVV10 in our DFT code (PAW, 480 eV, dipole correction) relaxed up to 6 Å on each side of the interface, and the same atoms of each slab alone, for up to three pairs of endings. The values are those of the pair with the highest work of separation less the cost of its two cuts, which is the potential's less what the bare slabs gain in DFT. Band edges are those of the unstrained bulk crystals in HSE06, plus any spin–orbit shift from r²SCAN in VASP, lined up by the atoms' potentials in each slab's middle, and followed to the interface along any field there.", "check_against_measurements": {"summary": "The barriers were compared with published measurements on 249 pairs, whatever face was measured and with a pair's two barriers related by its measured gap, and were 0.45 eV off for electrons and 0.53 for holes (root mean square), with the largest misses on wide gaps. Their differences between two substrates under one metal beat predicting none, though for electrons only narrowly without the gaps of over 5 eV, but those between two metals on one substrate didn't: they were 0.44 eV off against 0.38, though 70% of those measured at 0.2 eV or more had the right sign. The works were compared with those of 62 pairs, mostly from liquid drops on ceramics or glass and then raised by 28% (the median by which the solid metals' calculated surface energies exceed their liquids' measured surface tensions), and were 0.76 J/m² too high on average, most of all on nitrides, SiC and diamond, and their differences were worse than predicting none (1.04 against 0.54 J/m²). The dipole is unchecked. Where two metals' barriers were calculated to differ by 0.65 eV or more, the measured difference was typically a third of that, so a ranking of metals is the calculation's, and may not hold in real contacts. The 25 electron barriers that were calculated at 0.6 eV or less, with 1.5 eV or more for holes, were 0.5 eV too low on average. About a fifth of the library was added after this comparison: most of its magnets, ordered alloys and semimetals, every crystal of over 24 atoms, and those with Pr, Nd or a noble gas. Eleven electron barriers with those metals, seven of them Cr's, were then 0.77 eV off, or 0.43 without Cr on BN, which was 2.2 eV too low. Three more were stopped unfinished.", "properties": {"electron barrier": {"bar": "missed, with an error in a change of substrate of 0.63 eV, against a bar of 0.40 and 1.31 for predicting no change", "least_change_taken_as_resolved": "0.65 eV"}, "hole barrier": {"bar": "missed, with an error in a change of substrate of 0.80 eV, against a bar of 0.40 and 1.71 for predicting no change", "least_change_taken_as_resolved": "0.8 eV"}}, "failed": {"a barrier's change between two metals on one substrate": "an error of 0.44 eV, against a bar of 0.40 and 0.38 for predicting no change", "work of separation": "an error in a change of 1.04 J/m², against a bar of 0.45 and 0.54 for predicting no change"}}, "known_limit": "Against measurements of liquid metals on crystals with a gap, this method's works of separation did worse than predicting no change. They are those of ideal, clean faces, and can be many times the measured ones, above all on diamond, SiC and nitrides.", "warnings": ["Nothing tests how far the two crystals would react in time, or whether this interface could be grown. Other faces, endings or oxygen contents can give very different values."], "substrate": {"formula": "MoS2", "space_group": "P6_3/mmc", "lattice_lengths_A": [3.175, 3.175, 12.402], "face": "(0001)", "cells_in_the_ending": 1, "outer_planes_before_relaxing": "S, Mo at 1.6 Å", "on_the_relaxed_bare_face": "each element's outermost atom lies at a depth of 0.0 Å for S and 1.6 Å for Mo", "hse06_gap_eV": 1.45, "r2scan_rvv10_gap_without_spin_orbit_coupling_eV": 1.01, "spin_orbit_coupling_included": true, "bare_ionisation_energy_eV": 5.73, "bare_electron_affinity_eV": 4.29}, "film": {"formula": "ScAl3", "space_group": "Pm-3m", "lattice_lengths_A": [4.079, 4.079, 4.079], "face": "(111)", "cells_in_the_ending": 1, "outer_planes_before_relaxing": "ScAl₃, ScAl₃ at 2.4 Å", "on_the_relaxed_bare_face": "each element's outermost atom lies at a depth of 0.0 Å for Al and 0.3 Å for Sc", "note": "The lattice lengths are the unstrained crystal's, and the bare levels the strained film's.", "bare_work_function_eV": 4.45}, "fit": "1 cell of ScAl₃(111) on 3 of MoS₂(0001), with [1-10] along [1-100], in 26.2 Å² and 56 atoms; the film is strained by −4.7% and −4.7% in the plane and +2.0% along its normal", "values": {"electron_barrier_eV": 0.55, "hole_barrier_eV": 0.89, "work_of_separation_J_per_m2": 0.44, "shortest_distance_across_A": 2.63, "interface_dipole_eV": -0.39}, "standard_errors": {}, "definitions": {"electron_barrier_eV": "The substrate's conduction edge less the Fermi level.", "hole_barrier_eV": "The Fermi level less the substrate's valence edge.", "work_of_separation_J_per_m2": "The energy to part the interface into two relaxed slabs, with the film still strained.", "shortest_distance_across_A": "The shortest distance between an atom of the substrate and one of the film.", "interface_dipole_eV": "How far joining raises the film's levels against the substrate's, from where a common vacuum level puts them."}, "search": ["the learned potential PET-MAD, with D3's dispersion, relaxed 32 placings, and has a work of separation of 1.09 J/m² for this one", "MoS₂ ends, before relaxing and in one cell of its face, in S, Mo at 1.6 Å", "ScAl₃ ends, before relaxing and in one cell of its face, in ScAl₃, ScAl₃ at 2.4 Å"], "other_endings": [], "bonding": "shortest distance across 2.63 Å (Al–S, the film's atom first); contacts within 1.17 times their covalent radii and 0.7 Å of both atoms' shortest: Al–S 3.8 per nm² at 2.63 Å, Sc–S 11.5 per nm² at 2.73–2.75 Å", "structure": {"cell_A": [[0.0, 5.499, 0.0], [-4.762, -2.749, 0.0], [0.0, 0.0, 48.0]], "symbols": "S Mo S S Mo S S Mo S S Mo S S Mo S S Mo S S Mo S S Mo S S Mo S S Mo S S Mo S S Mo S Sc Al Al Al Sc Al Al Al Sc Al Al Al Sc Al Al Al Sc Al Al Al", "substrate_atoms": 36, "positions_from_the_learned_potential_A": [[-1.59, 0.92, 7.21], [-3.18, 1.83, 8.76], [-1.59, 0.92, 10.32], [-3.17, 1.83, 13.37], [-1.59, 0.92, 14.92], [-3.17, 1.83, 16.48], [-1.59, 0.92, 19.57], [-3.17, 1.83, 21.13], [-1.59, 0.92, 22.68], [-3.16, 1.83, 25.62], [-1.59, 0.91, 27.2], [-3.2, 1.84, 28.77], [-3.18, -1.83, 7.21], [-0.0, 1.83, 8.76], [-3.18, -1.83, 10.32], [-0.0, 1.83, 13.37], [-3.17, -1.83, 14.92], [-0.0, 1.83, 16.48], [-3.17, -1.83, 19.57], [-0.0, 1.83, 21.13], [-3.17, -1.83, 22.68], [-0.0, 1.83, 25.62], [-3.17, 3.66, 27.2], [-4.74, -0.89, 28.77], [-0.0, 3.67, 7.21], [-1.59, -0.92, 8.76], [-0.0, 3.67, 10.32], [-1.59, 4.58, 13.37], [-0.0, 3.67, 14.92], [-1.59, 4.58, 16.48], [-0.0, 3.67, 19.57], [-1.59, 4.58, 21.13], [-0.0, 3.67, 22.68], [-1.59, -0.91, 25.63], [-4.76, 0.92, 27.19], [-1.58, 4.56, 28.77], [-4.75, 0.93, 40.65], [-2.38, 2.31, 40.79], [-2.38, -0.46, 40.79], [-4.74, -1.82, 40.79], [-1.58, 0.92, 38.26], [-3.96, -0.46, 38.32], [-3.96, 2.3, 38.32], [-1.58, 3.67, 38.32], [-3.16, 3.67, 35.92], [-0.78, 5.05, 35.92], [-0.78, 2.3, 35.92], [-3.16, 0.92, 35.92], [-4.75, 0.92, 33.57], [-2.37, 2.29, 33.49], [-2.36, -0.45, 33.49], [-0.0, 0.92, 33.49], [-1.58, 0.92, 30.83], [-3.95, -0.49, 31.19], [-3.94, 2.33, 31.19], [-1.62, 3.68, 31.19]], "relaxed_positions_A": [[-1.59, 0.92, 7.21], [-3.18, 1.83, 8.76], [-1.59, 0.92, 10.32], [-3.17, 1.83, 13.37], [-1.59, 0.92, 14.92], [-3.17, 1.83, 16.48], [-1.59, 0.92, 19.57], [-3.17, 1.83, 21.13], [-1.59, 0.92, 22.68], [-3.15, 1.84, 25.67], [-1.59, 0.93, 27.24], [-3.2, 1.86, 28.83], [-3.18, -1.83, 7.21], [-0.0, 1.83, 8.76], [-3.18, -1.83, 10.32], [0.0, 1.83, 13.37], [-3.17, -1.83, 14.92], [0.0, 1.83, 16.48], [-3.17, -1.83, 19.57], [0.0, 1.83, 21.13], [-3.17, -1.83, 22.68], [-0.0, 1.83, 25.68], [-3.16, 3.67, 27.23], [-4.73, -0.88, 28.81], [-0.0, 3.67, 7.21], [-1.59, -0.92, 8.76], [-0.0, 3.67, 10.32], [-1.59, 4.58, 13.37], [0.0, 3.67, 14.92], [-1.59, 4.58, 16.48], [0.0, 3.67, 19.57], [-1.59, 4.58, 21.13], [0.0, 3.67, 22.68], [-1.58, -0.89, 25.67], [-4.75, 0.93, 27.22], [-1.57, 4.56, 28.82], [-4.78, 0.9, 40.76], [-2.4, 2.28, 40.9], [-2.4, -0.49, 40.9], [-4.76, -1.85, 40.9], [-1.6, 0.9, 38.37], [-3.98, -0.48, 38.43], [-3.98, 2.28, 38.43], [-1.61, 3.65, 38.43], [-3.19, 3.64, 36.02], [-0.81, 5.02, 36.02], [-0.81, 2.27, 36.02], [-3.19, 0.89, 36.02], [-4.77, 0.9, 33.68], [-2.38, 2.27, 33.58], [-2.38, -0.46, 33.58], [-0.01, 0.9, 33.58], [-1.58, 0.92, 30.83], [-3.93, -0.49, 31.31], [-3.95, 2.32, 31.3], [-1.62, 3.67, 31.32]], "largest_force_eV_per_A": 0.039}, "run_times": ["structure search with the learned potential PET-MAD and D3 (56 atoms): 112 s on 16 vCPUs (AMD EPYC).", "r²SCAN+rVV10 potentials and edges of a bulk crystal in our DFT code (6 atoms): 5 s on 16 vCPUs (Intel Xeon).", "HSE06 band edges of a bulk crystal in our DFT code (6 atoms): 6 s on 16 vCPUs (AMD EPYC).", "r²SCAN+rVV10 relaxation of a slab in our DFT code, 3 runs (20 to 56 atoms): 18 to 101 s each on 16 vCPUs (AMD EPYC, Intel Xeon).", "r²SCAN+rVV10 single point of a slab in our DFT code, 3 runs (20 to 56 atoms): 34 to 152 s each on 16 vCPUs (AMD EPYC, Intel Xeon)."]}